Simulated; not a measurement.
{"what": "One Xe atom of 25 eV hits a rearranged form of amorphous SiO₂ with F, along the normal, as an ion from a plasma would", "aimed_at": "a point 0.1 Å from the highest Si atom", "series": "Other records change one of the energy, the projectile, the angle, the aim and the surface.", "method": "Born–Oppenheimer dynamics on r²SCAN forces from plane-wave PAW DFT in VASP, at a cutoff of 400 eV, with the PAW files O_GW_new, Si_GW, H_GW, F_GW_new and Xe_GW, the Γ point, Gaussian smearing of 0.08 eV and no dipole correction. Our script moved the atoms by velocity Verlet, with a varying time step. The slab was relaxed in r²SCAN, to forces of 0.12 eV/Å, and starts at rest, with no thermal or zero-point motion. The Xe arrives as a neutral atom with 25 eV far from the surface, and stands for an ion that has been neutralised on its way in. The atoms at the slab's back are on weak springs, with friction and a mass of at least 16 daltons, so that they take up the shock as a deep solid would. Atoms over 6.8 Å to the side of the first contact have a weaker friction, which takes up what would have spread sideways, unless the projectile has touched them or they're off their sites. Spin-polarised states are tried as atoms come loose. They're also tried every 70 steps while a bond is broken. From 560 fs on, up to 32 more trials come every four steps while a recoil of B, C, N, O, S, Se, Mo or W that has been torn from its bonds has no moment, or has come back with a high spin (when a lower one is tried), and up to 20 of them every ten steps while a bond is broken and there's no spin. A torn recoil counts as loose. If a trial's state is lower, and the atom or group that gains the moment is loose, that gets the difference back as motion, having been pulled back by too high a state. Otherwise the difference is lost. Whatever comes clear of the slab is taken out of the cell, and its energy is corrected for the rest of its way by calculating it and the slab apart. The run ends 60 fs after the last atom had 1 eV or was on its way out, or at a limit of time or steps. It goes on for up to 510 fs after the hardest collision while a halogen, or a projectile heavier than He, is driven in and most of the energy is potential, since it may then rebound. If a bond has changed, an atom other than H is over 2 Å from its place, or the slab has gained or lost an atom, it's then relaxed with its back held, which is a sudden quench.", "surface": "The slab was cut from a glass that the learned potential PET-MAD-S 1.6 quenched from the melt, and that r²SCAN+rVV10 relaxed to zero stress. Its lower part is held, and the cut bonds there are capped with H or OH. That potential chose which silanols to condense, and annealed the top, and r²SCAN+rVV10 then chose among several forms. F took the place of every silanol's OH, and one Si bears two. This is one patch of 1.5 nm² of one glass, whose sites differ from each other and from other patches'. It has strained small rings, and hollows about 5 Å deep. Its highest filled level lies at its back. All that, and any count in its name, describes the surface as it was first made. A further search with nothing added, on learned potentials and then in DFT, found a rearranged form, which is the start here. Its energy against the first, in eV a cell, is -1.61 in r²SCAN+rVV10, -1.81 in RPBE and -1.60 in rev-vdW-DF2. Back bonds broken: 3 Si–O. New ones: 3 Si–O. A real surface needn't have this form. For this impact it was repeated sideways, to 2 times the area. The cell is Si₅₈O₁₀₈F₁₂H₁₂, over 290 Å², and 10.7 Å thick. Here only 38 atoms count as its back, and the rest are free.", "known_errors": "This is one trajectory, and no yield or mean. The first collision changes smoothly with the aim and the energy, but what leaves and what damage stays can change wholly with a shift of a few tenths of an Å, as a real surface's vibrations would bring. The surface is undamaged, where one under a plasma is soon disordered. The electrons stay in their ground state, so an ion's neutralisation energy and any heating of the electrons are left out. Along the part of its path that lies no more than 1 Å outside the slab, Lindhard and Scharff's formula puts the projectile's loss to them at 0.3 eV (1% of its energy), which is only a rough guide for so slow an atom, and ignores the slab's gap, which should lessen it. The usual cells' sizes and frictions were tested with the learned potential NEP89 and a ZBL repulsion, on 780 impacts of Ar at 25 to 75 eV on 13 surfaces, against cells of about 800 to 1,500 atoms, which for the amorphous ones were wider but no deeper. The projectile's fate was the same in 97%, and the energy that it kept differed by a mean 0.4% of the impact's. Where either cell lost an atom off its top, both lost as many in about 70%. The counts of broken bonds differed by 28% of their mean. This sort of impact hasn't been checked against measurements.", "doubts": ["Some of these results are doubtful; see the notes after them."], "depths": "Depths count down from the host's top, which is the highest atom of its own elements in the slab at rest, outside any loose molecule, and are negative above that. Bonds are judged by distance.", "first_atoms_near_the_line_of_flight_in_r²SCAN": [{"atom": "F", "depth_Å": -0.84, "off_the_line_by_Å": 0.89, "bonded_to": "1 Si", "its_shortest_bond_Å": 1.57, "Bader_charge_e": -0.82}, {"atom": "Si", "depth_Å": 0.43, "off_the_line_by_Å": 0.1, "bonded_to": "3 O and 1 F", "its_shortest_bond_Å": 1.57, "Bader_charge_e": 3.24}, {"atom": "O", "depth_Å": 0.0, "off_the_line_by_Å": 1.64, "bonded_to": "2 Si", "its_shortest_bond_Å": 1.61, "Bader_charge_e": -1.61}, {"atom": "O", "depth_Å": 0.82, "off_the_line_by_Å": 1.48, "bonded_to": "2 Si", "its_shortest_bond_Å": 1.61, "Bader_charge_e": -1.61}], "outcome_in_r²SCAN": "The Xe is reflected, and keeps 0.53 eV (2.1% of its energy). Nothing else leaves within 572 fs. Once relaxed, atoms of the slab that have moved by over 1 Å: 1 Si, 4 O and 1 F (the deepest began 4.6 Å beneath the host's top). The furthest move is 3.24 Å. Bonds between its remaining atoms that are broken: 1 Si–O. New ones: 2 Si–O (1.80 to 1.84 Å).", "the_trajectory_in_r²SCAN": {"fs": 572, "steps": 216, "the_projectile's_greatest_depth_Å": -0.06, "its_closest_approaches_Å": {"F": 2.07, "O": 2.23, "Si": 2.03}, "what_came_clear": [{"what": "Xe", "through": "the top", "clear_after_fs": 490, "kinetic_energy_far_away_eV": 0.53, "degrees_from_the_normal": 22, "turned_by_degrees": 158, "cost_of_the_rest_of_its_way_when_taken_out_eV": 0.04}], "greatest_kinetic_energy_of_one_of_the_slab's_atoms_eV": {"O": {"in_the_trajectory": 1.29, "from_a_head-on_collision_of_two_free_atoms": 9.68}, "Si": {"in_the_trajectory": 2.92, "from_a_head-on_collision_of_two_free_atoms": 14.52}, "F": {"in_the_trajectory": 5.62, "from_a_head-on_collision_of_two_free_atoms": 11.04}}, "where_the_energy_is_at_the_end_eV": {"the_motion_of_all_that_left": 0.53, "the_motion_of_all_that_stayed": 4.73, "potential_energy": 8.5, "taken_up_by_friction": 12.15, "lost_by_the_total's_error": -0.91}, "some_steps": {"columns": ["fs", "the projectile's depth, Å", "its kinetic energy, eV", "its nearest atom, Å", "the slab's kinetic energy, eV", "the potential energy, eV"], "rows": [[1.3, -4.37, 25.01, "F 3.63", 0.0, -0.02], [11.6, -3.74, 24.92, "F 3.03", 0.0, 0.06], [22.4, -3.09, 24.07, "F 2.44", 0.05, 0.86], [33.6, -2.45, 20.06, "F 2.08", 1.45, 3.47], [46.3, -1.81, 14.46, "F 2.37", 6.0, 4.48], [62.8, -1.16, 6.74, "Si 2.03", 7.42, 10.79], [101.4, -0.54, 0.75, "O 2.64", 11.08, 13.13], [184.0, -0.1, 0.04, "F 3.05", 8.0, 16.01], [267.2, -0.15, 0.19, "O 2.68", 6.69, 14.43], [392.2, -1.12, 0.58, "O 3.62", 5.97, 11.66], [472.9, -1.81, 0.57, "O 4.01", 5.62, 10.29], [513.7, null, null, null, 5.13, 9.71], [554.2, null, null, null, 4.25, 9.47]]}}, "the_hardest_collision": {"about": "The step with the greatest force on the projectile, before anything had left. Its potential energy counts from the slab at rest and the projectile far away, and is a single point in each method on r²SCAN's structures.", "fs": 62.8, "depth_Å": -1.16, "nearest_atom": "Si", "distance_Å": 2.03, "r²SCAN_force_eV_per_Å": 17.0, "the_projectile's_kinetic_energy_eV": 6.74, "potential_energy_eV": {"r²SCAN": 10.8, "r²SCAN+rVV10": 10.62, "PBEsol": 10.14, "RPBE": 11.06}, "the_methods'_spread": "0.92 eV, which is 4% of the impact's energy"}, "afterwards": {"about": "The slab was relaxed in r²SCAN to forces of 0.06 eV/Å, which can leave a few tenths of an eV of strain. The lasting energy is that of this slab, and of each atom or group that was taken out, relaxed and at rest, over the untouched slab's and the free projectile's. The other methods' are single points on r²SCAN's structures.", "lasting_energy_eV (negative is downhill)": {"r²SCAN": 5.32, "r²SCAN+rVV10": 5.26, "PBEsol": 4.8, "RPBE": 4.97}, "methods_on_its_sign": "they agree", "starting_places_with_no_like_atom_within_1_Å": "1 Si, 4 O and 1 F", "the_furthest_moves_of_over_1_Å": ["F from 0.50 -0.74 0.84 to 2.09 -1.70 -1.81", "Si from -0.09 -0.03 -0.43 to 1.23 -0.43 -2.13", "O from -1.56 0.50 0.00 to -2.74 -0.37 -0.73", "O from 2.50 -0.69 -4.56 to 1.78 -0.04 -3.81", "O from 2.48 1.29 -2.91 to 3.57 1.62 -2.66", "O from -3.81 -0.07 -1.27 to -4.57 0.63 -1.80"]}, "starting_structure": {"about": "36 atoms at and beneath the first contact, relaxed in r²SCAN. All places are in Cartesian Å, with x and y from the aim, and z from the host's top. The line of flight crosses x = y = 0 at z = -0.43.", "cell": [[11.864, 12.041, 0.0], [-12.232, 12.041, 0.0], [0.0, 0.0, 24.7]], "r²SCAN_gap_on_these_k-points_eV": 6.52, "atoms": ["F 0.50 -0.74 0.84", "F -3.69 2.02 0.21", "O -1.56 0.50 0.00", "Si -0.09 -0.03 -0.43", "F 3.45 0.91 -0.51", "Si -2.84 1.12 -0.76", "O 0.88 1.19 -0.82", "O 2.52 3.25 -1.22", "O -3.81 -0.07 -1.27", "Si 2.33 1.65 -1.35", "F -3.66 -2.64 -1.39", "O -0.21 -1.11 -1.64", "O -2.27 1.99 -1.99", "O -3.66 4.17 -2.00", "Si -3.74 -1.34 -2.26", "Si 2.75 4.45 -2.29", "O 1.31 5.00 -2.78", "Si -2.58 3.32 -2.86", "O 2.48 1.29 -2.91", "Si -0.78 -1.40 -3.13", "O -1.18 4.07 -3.13", "O -5.10 -1.45 -3.13", "O -2.39 -1.25 -3.16", "O 4.81 0.17 -3.39", "O -0.34 -2.90 -3.55", "O 3.59 3.91 -3.60", "Si 0.00 5.01 -3.73", "Si 3.38 0.58 -4.04", "O -0.12 -0.36 -4.19", "O -3.24 2.88 -4.27", "O -4.75 0.74 -4.32", "Si -0.84 -4.14 -4.48", "O 2.50 -0.69 -4.56", "Si 1.06 -0.43 -5.29", "O 1.18 0.94 -6.14", "O 0.75 -1.59 -6.35"]}, "notes_on_the_results": {"doubts": ["The total energy rose by up to 0.95 eV (4% of the impact's energy)."]}, "run_times": ["r²SCAN relaxation in VASP, 2 runs (190 atoms): 3,731 to 4,796 s each on 32 vCPUs (AMD EPYC, Intel Xeon).", "single points of a free atom or molecule in VASP, in several spin states (r²SCAN) (1 atoms): 139 s on 16 vCPUs (AMD EPYC).", "a leg of a r²SCAN trajectory in VASP, 6 runs (191 atoms): 941 to 7,498 s each on 32 vCPUs (AMD EPYC, Intel Xeon).", "single points in VASP (r²SCAN, r²SCAN+rVV10, PBEsol, RPBE), 3 runs (190 to 191 atoms): 508 to 1,447 s each on 32 vCPUs (AMD EPYC, Intel Xeon).", "single points of a free atom or molecule in VASP, in several spin states (r²SCAN, r²SCAN+rVV10, PBEsol, RPBE) (1 atoms): 111 s on 16 vCPUs (AMD EPYC).", "r²SCAN relaxation in VASP, after an impact (190 atoms): 4,537 s on 32 vCPUs (Intel Xeon).", "r²SCAN single point in VASP, with Bader's charges by critic2 (190 atoms): 680 s on 32 vCPUs (AMD EPYC)."]}